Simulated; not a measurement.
{"material": "P-6m2 MoP(10-10) on P4₂/mnm SnO₂(100)", "family": "metals on semiconductors and insulators", "design": {"substrate": "SnO2", "film": "MoP", "fit": 1}, "method": "One abrupt interface between two stoichiometric slabs in vacuum, at 0 K, with the film strained to the substrate. Indices are on the axes of each space group's standard setting. Each crystal was relaxed beforehand in r²SCAN+rVV10 in VASP. The learned potential PET-MAD ranked its faces and endings, and with D3 chose the arrangement, and but for magnetic metals and some other magnets set the film's thinning and inner displacements and each slab's far face, which DFT holds as they are. r²SCAN+rVV10 in our DFT code (PAW, 480 eV, dipole correction) relaxed up to 6 Å on each side of the interface, and the same atoms of each slab alone, for up to three pairs of endings. The values are those of the pair with the highest work of separation less the cost of its two cuts, which is the potential's less what the bare slabs gain in DFT. Band edges are those of the unstrained bulk crystals in HSE06, plus any spin–orbit shift from r²SCAN in VASP, lined up by the atoms' potentials in each slab's middle, and followed to the interface along any field there.", "check_against_measurements": {"summary": "The barriers were compared with published measurements on 249 pairs, whatever face was measured and with a pair's two barriers related by its measured gap, and were 0.45 eV off for electrons and 0.53 for holes (root mean square), with the largest misses on wide gaps. Their differences between two substrates under one metal beat predicting none, though for electrons only narrowly without the gaps of over 5 eV, but those between two metals on one substrate didn't: they were 0.44 eV off against 0.38, though 70% of those measured at 0.2 eV or more had the right sign. The works were compared with those of 62 pairs, mostly from liquid drops on ceramics or glass and then raised by 28% (the median by which the solid metals' calculated surface energies exceed their liquids' measured surface tensions), and were 0.76 J/m² too high on average, most of all on nitrides, SiC and diamond, and their differences were worse than predicting none (1.04 against 0.54 J/m²). The dipole is unchecked. Where two metals' barriers were calculated to differ by 0.65 eV or more, the measured difference was typically a third of that, so a ranking of metals is the calculation's, and may not hold in real contacts. The 25 electron barriers that were calculated at 0.6 eV or less, with 1.5 eV or more for holes, were 0.5 eV too low on average. About a fifth of the library was added after this comparison: most of its magnets, ordered alloys and semimetals, every crystal of over 24 atoms, and those with Pr, Nd or a noble gas. Eleven electron barriers with those metals, seven of them Cr's, were then 0.77 eV off, or 0.43 without Cr on BN, which was 2.2 eV too low. Three more were stopped unfinished.", "properties": {"electron barrier": {"bar": "missed, with an error in a change of substrate of 0.63 eV, against a bar of 0.40 and 1.31 for predicting no change", "least_change_taken_as_resolved": "0.65 eV"}, "hole barrier": {"bar": "missed, with an error in a change of substrate of 0.80 eV, against a bar of 0.40 and 1.71 for predicting no change", "least_change_taken_as_resolved": "0.8 eV"}}, "failed": {"a barrier's change between two metals on one substrate": "an error of 0.44 eV, against a bar of 0.40 and 0.38 for predicting no change", "work of separation": "an error in a change of 1.04 J/m², against a bar of 0.45 and 0.54 for predicting no change"}}, "known_limit": "Against measurements of liquid metals on crystals with a gap, this method's works of separation did worse than predicting no change. They are those of ideal, clean faces, and can be many times the measured ones, above all on diamond, SiC and nitrides.", "warnings": ["Nothing tests how far the two crystals would react in time, or whether this interface could be grown. Other faces, endings or oxygen contents can give very different values."], "caution": "Some of these results are doubtful; see the notes after them.", "substrate": {"formula": "SnO2", "space_group": "P4_2/mnm", "lattice_lengths_A": [4.752, 4.752, 3.205], "face": "(100)", "cells_in_the_ending": 1, "outer_planes_before_relaxing": "O, Sn at 0.9 Å, O at 1.8 Å, O at 2.4 Å", "on_the_relaxed_bare_face": "each element's outermost atom lies at a depth of 0.0 Å for O and 1.0 Å for Sn", "hse06_gap_eV": 2.85, "r2scan_rvv10_gap_without_spin_orbit_coupling_eV": 1.75, "spin_orbit_coupling_included": true, "bare_ionisation_energy_eV": 9.28, "bare_electron_affinity_eV": 6.43}, "film": {"formula": "MoP", "space_group": "P-6m2", "lattice_lengths_A": [3.229, 3.229, 3.18], "face": "(10-10)", "cells_in_the_ending": 1, "outer_planes_before_relaxing": "P, Mo at 0.9 Å, P at 2.8 Å", "on_the_relaxed_bare_face": "each element's outermost atom lies at a depth of 0.0 Å for P and 1.1 Å for Mo", "note": "The lattice lengths are the unstrained crystal's, and the bare levels the strained film's.", "bare_work_function_eV": 5.39}, "fit": "3 cells of MoP(10-10) on 2 of SnO₂(100), with [1-210] along [001], in 30.5 Å² and 78 atoms; the film is strained by −0.4% and −0.8% in the plane and +0.3% along its normal", "values": {"electron_barrier_eV": -0.04, "hole_barrier_eV": 2.89, "work_of_separation_J_per_m2": 1.26, "shortest_distance_across_A": 1.59, "interface_dipole_eV": -1.0}, "standard_errors": {"electron_barrier_eV": 0.2, "hole_barrier_eV": 0.2, "interface_dipole_eV": 0.2}, "definitions": {"electron_barrier_eV": "The substrate's conduction edge less the Fermi level.", "hole_barrier_eV": "The Fermi level less the substrate's valence edge.", "work_of_separation_J_per_m2": "The energy to part the interface into two relaxed slabs, with the film still strained.", "shortest_distance_across_A": "The shortest distance between an atom of the substrate and one of the film.", "interface_dipole_eV": "How far joining raises the film's levels against the substrate's, from where a common vacuum level puts them.", "standard_errors": "Rough allowances for tied endings, a field in a slab, charge in r²SCAN's bands or a semimetal's gap on the k-mesh. They aren't statistical, and leave out the method's own error."}, "search": ["the learned potential PET-MAD, with D3's dispersion, relaxed 32 placings, and has a work of separation of 1.50 J/m² for this one", "SnO₂ ends, before relaxing and in one cell of its face, in O, Sn at 0.9 Å, O at 1.8 Å, O at 2.4 Å", "MoP ends, before relaxing and in one cell of its face, in P, Mo at 0.9 Å, P at 2.8 Å"], "other_endings": [], "bonding": "shortest distance across 1.59 Å (P–O, the film's atom first); contacts within 1.17 times their covalent radii and 0.7 Å of both atoms' shortest: P–O 6.6 per nm² at 1.59–1.62 Å, Mo–Sn 6.6 per nm² at 3.14–3.18 Å", "structure": {"cell_A": [[3.205, 0.0, 0.0], [0.0, 9.504, 0.0], [0.0, 0.0, 46.08]], "symbols": "O Sn O O Sn O O Sn O O Sn O O Sn O O Sn O O Sn O O Sn O O Sn O O Sn O O Sn O O Sn O O Sn O O Sn O O Sn O O Sn O Mo P Mo P Mo P Mo P Mo P Mo P Mo P Mo P Mo P Mo P Mo P Mo P Mo P Mo P Mo P", "substrate_atoms": 48, "positions_from_the_learned_potential_A": [[3.2, 1.73, 7.06], [1.6, 2.32, 8.09], [0.0, 3.43, 8.95], [1.6, 0.97, 9.61], [3.2, 0.01, 10.5], [1.6, 3.82, 11.4], [0.0, 1.45, 11.95], [1.6, 2.38, 12.87], [0.0, 3.3, 13.79], [1.6, 0.92, 14.32], [0.0, 0.0, 15.24], [1.6, 3.83, 16.17], [0.0, 1.45, 16.7], [1.6, 2.38, 17.62], [0.0, 3.3, 18.54], [1.6, 0.92, 19.07], [0.0, 0.0, 20.0], [1.6, 3.84, 20.91], [3.2, 1.46, 21.43], [1.6, 2.38, 22.31], [3.2, 3.29, 23.25], [1.6, 0.89, 23.73], [0.0, 0.13, 24.74], [1.6, 3.1, 25.39], [3.2, 6.48, 7.06], [1.6, 7.07, 8.09], [0.0, 8.18, 8.95], [1.6, 5.72, 9.61], [3.2, 4.76, 10.5], [1.6, 8.57, 11.4], [0.0, 6.2, 11.95], [1.6, 7.13, 12.87], [0.0, 8.05, 13.79], [1.6, 5.68, 14.32], [0.0, 4.75, 15.24], [1.6, 8.58, 16.17], [0.0, 6.2, 16.7], [1.6, 7.13, 17.62], [0.0, 8.05, 18.54], [1.6, 5.68, 19.07], [0.0, 4.75, 20.0], [1.6, 8.58, 20.95], [3.2, 6.17, 21.53], [1.6, 7.14, 22.41], [0.0, 8.04, 23.36], [1.6, 5.57, 23.9], [0.0, 4.62, 24.79], [1.6, 8.35, 25.49], [0.0, 7.25, 39.02], [1.61, 8.83, 38.3], [1.61, 7.24, 36.4], [0.0, 8.83, 35.47], [0.01, 7.24, 33.6], [1.61, 8.82, 32.66], [1.61, 7.26, 30.83], [0.0, 8.88, 29.85], [0.0, 7.2, 28.2], [1.6, 8.66, 27.08], [0.0, 0.91, 39.02], [1.61, 2.49, 38.3], [1.61, 0.91, 36.4], [0.0, 2.49, 35.47], [0.01, 0.9, 33.6], [1.61, 2.49, 32.66], [1.61, 0.92, 30.78], [0.0, 2.45, 29.8], [0.0, 0.9, 27.81], [1.6, 2.61, 26.94], [0.0, 4.08, 39.02], [1.61, 5.66, 38.3], [1.61, 4.08, 36.4], [0.0, 5.66, 35.47], [0.01, 4.07, 33.6], [1.61, 5.65, 32.66], [1.61, 4.04, 30.82], [0.0, 5.64, 29.97], [0.0, 4.11, 28.1], [1.6, 5.68, 27.09]], "relaxed_positions_A": [[3.2, 1.73, 7.06], [1.6, 2.32, 8.09], [0.0, 3.43, 8.95], [1.6, 0.97, 9.61], [3.2, 0.01, 10.5], [1.6, 3.82, 11.4], [0.0, 1.45, 11.95], [1.6, 2.38, 12.87], [0.0, 3.3, 13.79], [1.6, 0.92, 14.32], [0.0, 0.0, 15.24], [1.6, 3.83, 16.17], [0.0, 1.45, 16.7], [1.6, 2.38, 17.62], [0.0, 3.3, 18.54], [1.6, 0.92, 19.07], [0.0, 0.0, 20.0], [1.6, 3.84, 20.88], [3.21, 1.48, 21.39], [1.6, 2.39, 22.3], [3.21, 3.31, 23.22], [1.6, 0.84, 23.64], [0.0, 0.15, 24.72], [1.6, 2.94, 25.34], [3.2, 6.48, 7.06], [1.6, 7.07, 8.09], [0.0, 8.18, 8.95], [1.6, 5.72, 9.61], [3.2, 4.76, 10.5], [1.6, 8.57, 11.4], [0.0, 6.2, 11.95], [1.6, 7.13, 12.87], [0.0, 8.05, 13.79], [1.6, 5.68, 14.32], [0.0, 4.75, 15.24], [1.6, 8.58, 16.17], [0.0, 6.2, 16.7], [1.6, 7.13, 17.62], [0.0, 8.05, 18.54], [1.6, 5.68, 19.07], [0.0, 4.75, 20.0], [1.6, 8.57, 20.93], [3.2, 6.17, 21.51], [1.6, 7.11, 22.44], [-0.0, 8.04, 23.35], [1.61, 5.56, 23.92], [0.0, 4.58, 24.83], [1.6, 8.39, 25.48], [-0.0, 7.28, 39.01], [1.6, 8.87, 38.29], [1.6, 7.28, 36.39], [-0.0, 8.87, 35.46], [-0.0, 7.28, 33.59], [1.6, 8.86, 32.65], [1.6, 7.29, 30.81], [-0.0, 8.92, 29.84], [-0.0, 7.23, 28.17], [1.6, 8.68, 27.08], [-0.0, 0.95, 39.01], [1.6, 2.53, 38.29], [1.6, 0.95, 36.39], [-0.0, 2.53, 35.46], [-0.0, 0.94, 33.59], [1.6, 2.53, 32.65], [1.6, 0.97, 30.75], [-0.0, 2.53, 29.73], [-0.0, 0.92, 27.8], [1.6, 2.58, 26.88], [-0.0, 4.12, 39.01], [1.6, 5.7, 38.29], [1.6, 4.12, 36.39], [-0.0, 5.7, 35.46], [-0.0, 4.11, 33.59], [1.6, 5.69, 32.65], [1.6, 4.09, 30.79], [-0.0, 5.65, 29.92], [-0.0, 4.16, 27.95], [1.6, 5.81, 27.02]], "largest_force_eV_per_A": 0.061}, "notes_on_the_results": {"warnings": ["The Fermi level has reached r²SCAN's own conduction band, whose carriers hold it back, so the barriers are less sure. The edges are read just behind the relaxed atoms.", "A negative barrier's size isn't reliable, since the edges were corrected after the charge had settled, and the k-mesh misses the band's extremum. It means that there is little or no barrier, and that the other is about the gap."]}, "run_times": ["structure search with the learned potential PET-MAD and D3 (78 atoms): 139 s on 16 vCPUs (Intel Xeon).", "r²SCAN+rVV10 potentials and edges of a bulk crystal in our DFT code (6 atoms): 6 s on 16 vCPUs (Intel Xeon).", "HSE06 band edges of a bulk crystal in our DFT code (6 atoms): 5 s on 16 vCPUs (AMD EPYC).", "r²SCAN+rVV10 relaxation of a slab in our DFT code, 3 runs (30 to 78 atoms): 26 to 194 s each on 16 vCPUs (AMD EPYC).", "r²SCAN+rVV10 single point of a slab in our DFT code, 3 runs (30 to 78 atoms): 23 to 197 s each on 16 vCPUs (AMD EPYC)."]}